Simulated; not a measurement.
{"subject": "Diffusion of H as an interstitial along the (110) twin boundary of NiSi (MnP type)", "series": ["Interstitials diffusing along the (110) twin boundary of NiSi (MnP type), in which the moving element changes", "Diffusion of H as an interstitial along grain boundaries of NiSi (MnP type), in which the boundary changes"], "method": "Plane-wave PAW r²SCAN, at a cutoff of 510 eV, with no spin–orbit coupling, zero-point energy, tunnelling or entropy. The periodic cell has 144 sites and one defect, 8.3 Å from its images. Its size is fixed, as are the atoms at its second boundary, 12.5 Å away. The perfect crystal's cell has 96 sites, and meshes that are about as dense. A learned potential proposed the defect's forms and the hops between them, some of several atoms at once, within about 4.5 Å of the boundary. An optimiser of ours then relaxed on r²SCAN's forces the forms that might be lowest, and the forms and saddles of the lowest routes, aiming at 0.03 eV/Å, on 6 k-points and with a Gaussian smearing of 0.25 eV. Those runs had no spin. Hops in which atoms pass from site to site in a ring round the cell, or that take an antisite about half its width from the rest of the defect, were left out. Each relaxed hop was traced from end to end, in steps that move no atom by more than about 0.7 Å, so a short one may have no points but its ends and its top. No frequencies were calculated. Each energy is a single point on 36 k-points, with a search for lower electronic states, extrapolated from a smearing of 0.15 eV. There the program solves a few k-points and interpolates to the rest, and the search's trials take a coarser mesh. The other methods are such single points on r²SCAN's deciding structures, on 36 k-points, scaled to their own volume of NiSi: PBEsol (480 eV, lengths × 0.9978) and RPBE (480 eV, lengths × 1.0162). Lengths, charges and moments are r²SCAN's. A route is a chain of hops that carries H on without end, at least partly along the named direction, and its migration barrier is its highest point over that defect's lowest form. Each migration barrier counts from the lowest state in its own cell, so where the boundary binds the mover it can have a higher one than the crystal and still carry more.", "known_errors": "In random cases without a gap, a second search, twice as hard and on another potential, changed the easiest direction's value by 0.03 eV on average (2% of the mean value), and by over 0.1 eV in 4 of 32, and the other direction's by 0.02 eV on average (1% of the mean value), and by over 0.1 eV in 3 of 32. In tests, mostly of metals' grain boundaries, a new search in a cell of about twice the area changed the easiest direction's value by 0.15 eV on average (8% of the mean value), and by over 0.1 eV in 7 of 12, and the other direction's by 0.13 eV on average (6% of the mean value), and by over 0.1 eV in 3 of 11. One ordered boundary or interface at 0 K isn't a real one, which is more disordered and has many routes.", "lab_check": "Too few measurements could be compared to pass or fail our migration barriers in conducting compounds. The mean error of r²SCAN was 1.56 eV for 3 loosely measured activation energies of guests in films of TiN (205% of their size, with all of ours too high). Such measurements disagree widely, and a film may have open gaps between its grains.", "clean_boundary": {"method": "r²SCAN", "crystal": "MnP type", "disorientation_deg": 66.63, "energy_J_m2": 0.647, "excess_volume_A": -0.05, "work_of_separation_J_m2": 3.24, "roomiest_hole_radius_A": 1.94, "roomiest_hole_radius_in_the_bulk_A": 1.93, "repeat_in_coincidence_cells": 1, "found_by": "A search of 999 trials on interatomic potentials, ranked by the learned PET-MAD, varied the grains' slide, the boundary's number of atoms and its repeat, at the crystal's composition. r²SCAN relaxed the lowest candidates, and this is the lowest of those that ended soundly, or the simplest that ties with it."}, "in_the_perfect_crystal": [{"defect": "H as an interstitial", "searched": {"PET-MAD": {"starts": 49, "forms": 7, "paths": 80}, "r²SCAN": {"forms": 1, "paths": 1, "further_tops_looked_at": 3}}, "forms": [{"form": "A", "H": {"neighbours_A": {"Ni": [1.67, 1.74, 1.74], "Si": [1.89, 2.0]}, "next_atom_beyond_those_A": 2.55, "Voronoi_volume_A3": 7.3, "Bader_charge_e": -0.3}, "over_the_lowest_form_eV": {"r²SCAN": 0.0}}], "main_hops": [{"hop": 1, "between_forms": ["A", "A"], "atoms_that_move_A": [["H", 2.07]], "H_at_the_top": {"neighbours_A": {"Ni": [1.53, 1.53]}, "next_atom_beyond_those_A": 1.83, "Voronoi_volume_A3": 8.0, "Bader_charge_e": -0.36}, "top_over_its_two_ends_eV": {"r²SCAN": [0.27, 0.27]}, "top_over_the_lowest_form_eV": {"r²SCAN": 0.27}}], "lowest_route_in_any_direction": {"hops_in_a_repeat": 2, "repeat_A": 3.34, "highest_hop": 1, "migration_barrier_eV": {"r²SCAN": 0.27, "PBEsol": 0.33, "RPBE": 0.26}}}], "at_the_boundary": [{"defect": "H as an interstitial", "searched": {"PET-MAD": {"starts": 124, "forms": 42, "paths": 687}, "r²SCAN": {"forms": 12, "paths": 4, "further_tops_looked_at": 6}}, "forms": [{"form": "A", "H": {"height_A": 2.62, "neighbours_A": {"Ni": [1.66, 1.73, 1.83], "Si": [1.88, 1.98]}, "next_atom_beyond_those_A": 2.56, "Voronoi_volume_A3": 7.5, "Bader_charge_e": -0.3}, "over_the_lowest_form_eV": {"r²SCAN": 0.0}}, {"form": "B", "H": {"height_A": 0.8, "neighbours_A": {"Ni": [1.6, 1.61], "Si": [1.76]}, "next_atom_beyond_those_A": 2.15, "Voronoi_volume_A3": 7.8, "Bader_charge_e": -0.42}, "over_the_lowest_form_eV": {"r²SCAN": 0.01}}, {"form": "C", "H": {"height_A": 0.13, "neighbours_A": {"Ni": [1.63, 1.64, 1.74], "Si": [1.92]}, "next_atom_beyond_those_A": 2.46, "Voronoi_volume_A3": 7.3, "Bader_charge_e": -0.25}, "over_the_lowest_form_eV": {"r²SCAN": 0.03}}, {"form": "D", "H": {"height_A": 4.11, "neighbours_A": {"Ni": [1.67, 1.7, 1.73], "Si": [1.92, 1.99]}, "next_atom_beyond_those_A": 2.5, "Voronoi_volume_A3": 7.2, "Bader_charge_e": -0.28}, "over_the_lowest_form_eV": {"r²SCAN": 0.07}}, {"form": "E", "H": {"height_A": 0.08, "neighbours_A": {"Ni": [1.64, 1.67, 1.72], "Si": [1.89, 2.1]}, "next_atom_beyond_those_A": 2.52, "Voronoi_volume_A3": 7.1, "Bader_charge_e": -0.31}, "over_the_lowest_form_eV": {"r²SCAN": 0.08}}, {"form": "F", "H": {"height_A": 0.68, "neighbours_A": {"Ni": [1.57, 1.6], "Si": [1.83]}, "next_atom_beyond_those_A": 2.08, "Voronoi_volume_A3": 7.5, "Bader_charge_e": -0.33}, "over_the_lowest_form_eV": {"r²SCAN": 0.14}}], "main_hops": [{"hop": 1, "between_forms": ["C", "B"], "atoms_that_move_A": [["H", 0.83]], "H_at_the_top": {"height_A": 0.4, "neighbours_A": {"Ni": [1.59, 1.59]}, "next_atom_beyond_those_A": 1.94, "Voronoi_volume_A3": 7.6, "Bader_charge_e": -0.23}, "top_over_its_two_ends_eV": {"r²SCAN": [0.03, 0.05]}, "top_over_the_lowest_form_eV": {"r²SCAN": 0.05}}, {"hop": 2, "between_forms": ["F", "E"], "atoms_that_move_A": [["H", 0.75]], "H_at_the_top": {"height_A": 0.49, "neighbours_A": {"Ni": [1.57, 1.61]}, "next_atom_beyond_those_A": 1.99, "Voronoi_volume_A3": 7.3, "Bader_charge_e": -0.25}, "top_over_its_two_ends_eV": {"r²SCAN": [0.01, 0.06]}, "top_over_the_lowest_form_eV": {"r²SCAN": 0.14}}, {"hop": 3, "between_forms": ["C", "E"], "atoms_that_move_A": [["H", 1.91]], "H_at_the_top": {"height_A": 0.13, "neighbours_A": {"Ni": [1.55, 1.61]}, "next_atom_beyond_those_A": 1.88, "Voronoi_volume_A3": 7.6, "Bader_charge_e": -0.27}, "top_over_its_two_ends_eV": {"r²SCAN": [0.19, 0.14]}, "top_over_the_lowest_form_eV": {"r²SCAN": 0.22}}, {"hop": 4, "between_forms": ["B", "F"], "atoms_that_move_A": [["H", 1.32]], "H_at_the_top": {"height_A": 0.66, "neighbours_A": {"Ni": [1.51], "Si": [1.75, 1.89]}, "next_atom_beyond_those_A": 2.16, "Voronoi_volume_A3": 7.8, "Bader_charge_e": -0.4}, "top_over_its_two_ends_eV": {"r²SCAN": [0.3, 0.17]}, "top_over_the_lowest_form_eV": {"r²SCAN": 0.31}}], "lowest_route_along_[001]": {"hops_in_a_repeat": 8, "repeat_A": {"[001]": 5.57, "[1-10]": 6.11}, "highest_hop": 4, "migration_barrier_eV": {"r²SCAN": 0.31, "PBEsol": 0.29, "RPBE": 0.26}}, "lowest_route_along_[1-10]": {"hops_in_a_repeat": 8, "repeat_A": {"[001]": 5.57, "[1-10]": 6.11}, "highest_hop": 4, "migration_barrier_eV": {"r²SCAN": 0.31, "PBEsol": 0.29, "RPBE": 0.26}}}], "result": {"in the perfect crystal": {"migration_barrier_eV": {"r²SCAN": 0.27, "PBEsol": 0.33, "RPBE": 0.26}}, "along [001]": {"migration_barrier_eV": {"r²SCAN": 0.31, "PBEsol": 0.29, "RPBE": 0.26}}, "along [1-10]": {"migration_barrier_eV": {"r²SCAN": 0.31, "PBEsol": 0.29, "RPBE": 0.26}}, "segregation_energy_eV_negative_if_bound": {"r²SCAN": -0.06, "PBEsol": -0.05, "RPBE": -0.08}, "easiest_top_over_the_lowest_state_in_the_perfect_crystal_eV": {"r²SCAN": 0.25, "PBEsol": 0.24, "RPBE": 0.18}, "easiest_direction_less_the_perfect_crystal_eV": {"r²SCAN": 0.04, "PBEsol": -0.04, "RPBE": 0.0}, "agreement": "In r²SCAN, PBEsol and RPBE the difference is within 0.05 eV of zero.", "with_the_segregation_energy_counted": {"about": "That difference plus the segregation energy is the change in the activation energy of the flux that this defect carries, while it's dilute and in equilibrium with the perfect crystal. A strongly bound one soon fills its sites, and then gains less. Another defect may carry more.", "easiest_direction_less_the_perfect_crystal_eV": {"r²SCAN": -0.03, "PBEsol": -0.09, "RPBE": -0.08}, "agreement": "In PBEsol and RPBE that flux has a lower activation energy along the boundary. In r²SCAN the difference is within 0.05 eV of zero. They span 0.06 eV, or 67% of the largest."}, "log10_rates": {"about": "The common logarithm of (kT/h) exp(−E/kT), per second, with that migration barrier as E. The prefactor is assumed, and entropies and correlation are left out, so it may be off by a few powers of ten. It's for a defect that is already there.", "at_100_C": {"easiest direction": {"r²SCAN": 8.7, "PBEsol": 9.0, "RPBE": 9.4, "spread": 0.7}, "perfect crystal": {"r²SCAN": 9.2, "PBEsol": 8.4, "RPBE": 9.4, "spread": 1.0}}, "at_400_C": {"easiest direction": {"r²SCAN": 10.8, "PBEsol": 11.0, "RPBE": 11.2, "spread": 0.4}, "perfect crystal": {"r²SCAN": 11.1, "PBEsol": 10.7, "RPBE": 11.2, "spread": 0.5}}}}, "structures": {"of": "H as an interstitial, at the boundary, relaxed in r²SCAN", "cell_A": [[5.5689, 6.1081, 0.0], [-5.5689, 6.1081, 0.0], [0.0, 0.0, 25.0817]], "boundary_at_z_A": 12.54, "symbols": "Ni Si Si Ni Ni Si Si Ni Ni Si Si Ni Ni Si Si Ni Ni Si Si Ni Ni Si Si Ni Si Ni Ni Si Si Ni Ni Si Si Ni Ni Si Si Ni Ni Si Si Ni Ni Si Si Ni Ni Si Si Ni Ni Si Si Ni Ni Si Si Ni Ni Si Si Ni Ni Si Si Ni Ni Si Si Ni Ni Si Si Ni Ni Si Si Ni Ni Si Si Ni Ni Si Si Ni Ni Si Si Ni Ni Si Si Ni Ni Si Si Ni Ni Si Si Ni Ni Si Si Ni Ni Si Si Ni Ni Si Si Ni Ni Si Si Ni Ni Si Si Ni Ni Si Si Ni Ni Si Si Ni Ni Si Si Ni Ni Si Si Ni Ni Si Si Ni Ni Si H", "lowest_form_A": [[5.26, 5.53, 0.01], [4.61, 3.31, 0.41], [3.81, 0.9, 0.97], [3.11, 4.83, 1.3], [0.39, 1.62, 1.34], [0.95, 5.47, 1.93], [3.74, 2.42, 23.15], [3.17, 4.68, 23.75], [0.33, 1.78, 23.78], [1.02, 3.96, 24.11], [1.82, 0.26, 24.67], [2.47, 2.48, 25.08], [5.26, 11.64, 0.01], [4.61, 9.42, 0.41], [3.81, 7.01, 0.97], [3.11, 10.94, 1.3], [0.39, 7.73, 1.34], [0.95, 11.58, 1.93], [3.74, 8.52, 23.15], [3.17, 10.78, 23.75], [0.33, 7.89, 23.78], [1.02, 10.06, 24.11], [1.82, 6.37, 24.67], [2.47, 8.59, 25.08], [1.89, 3.08, 2.24], [5.22, 3.76, 2.73], [2.46, 0.79, 2.86], [4.66, 1.54, 3.27], [3.72, 5.17, 3.63], [0.35, 5.92, 4.16], [3.13, 2.94, 4.2], [0.94, 3.67, 4.65], [1.86, 1.24, 5.09], [5.23, 1.97, 5.53], [2.45, 5.09, 5.58], [4.65, 5.8, 6.07], [3.71, 3.36, 6.46], [0.34, 4.08, 6.95], [3.13, 1.09, 7.0], [0.93, 1.82, 7.44], [1.85, 5.5, 7.88], [5.23, 0.11, 8.33], [2.44, 3.24, 8.36], [4.64, 4.0, 8.89], [3.7, 1.52, 9.26], [0.33, 2.26, 9.67], [3.14, 5.41, 9.79], [0.9, 6.08, 10.29], [1.85, 3.7, 10.59], [2.41, 1.44, 11.19], [5.25, 4.34, 11.22], [4.55, 2.16, 11.56], [3.75, 5.86, 12.12], [3.11, 3.64, 12.52], [0.32, 0.6, 12.54], [0.95, 2.83, 12.88], [1.77, 5.21, 13.52], [2.47, 1.32, 13.83], [5.22, 4.53, 13.85], [4.63, 0.65, 14.47], [3.79, 3.07, 14.75], [0.34, 2.34, 15.3], [3.12, 5.31, 15.4], [0.9, 4.61, 15.82], [1.79, 0.83, 16.29], [5.22, 0.2, 16.72], [2.45, 3.16, 16.72], [4.64, 2.44, 17.18], [3.7, 4.87, 17.64], [0.34, 4.14, 18.07], [3.12, 1.03, 18.13], [0.9, 0.3, 18.65], [1.86, 2.75, 19.01], [5.23, 2.03, 19.5], [2.44, 5.02, 19.55], [4.64, 4.29, 19.99], [3.73, 0.61, 20.43], [0.34, 6.0, 20.89], [3.13, 2.87, 20.92], [0.93, 2.12, 21.45], [1.88, 4.59, 21.81], [5.24, 3.85, 22.22], [2.44, 0.71, 22.35], [4.67, 0.03, 22.84], [1.89, 9.19, 2.24], [5.22, 9.87, 2.73], [2.46, 6.9, 2.86], [4.66, 7.64, 3.27], [3.72, 11.28, 3.63], [0.35, 12.03, 4.16], [3.13, 9.05, 4.2], [0.94, 9.78, 4.65], [1.86, 7.34, 5.09], [5.23, 8.07, 5.53], [2.45, 11.19, 5.58], [4.65, 11.91, 6.07], [3.71, 9.47, 6.46], [0.34, 10.19, 6.95], [3.13, 7.2, 7.0], [0.93, 7.93, 7.44], [1.85, 11.61, 7.88], [5.23, 6.22, 8.33], [2.44, 9.35, 8.37], [4.64, 10.1, 8.89], [3.69, 7.63, 9.26], [0.33, 8.37, 9.67], [3.14, 11.51, 9.79], [0.9, 12.19, 10.29], [1.84, 9.81, 10.6], [2.4, 7.55, 11.2], [5.26, 10.43, 11.23], [4.54, 8.26, 11.55], [3.76, 11.96, 12.1], [3.11, 9.75, 12.52], [0.32, 6.69, 12.54], [0.98, 8.92, 12.93], [1.8, 11.35, 13.51], [2.46, 7.39, 13.84], [5.19, 10.6, 13.88], [4.61, 6.75, 14.46], [3.67, 9.15, 14.78], [0.38, 8.46, 15.26], [3.12, 11.45, 15.41], [0.91, 10.67, 15.8], [1.86, 7.04, 16.19], [5.2, 6.29, 16.71], [2.44, 9.28, 16.74], [4.62, 8.55, 17.21], [3.72, 10.98, 17.64], [0.33, 10.25, 18.07], [3.12, 7.13, 18.13], [0.92, 6.42, 18.62], [1.86, 8.86, 19.01], [5.23, 8.14, 19.51], [2.44, 11.13, 19.55], [4.64, 10.4, 19.99], [3.72, 6.72, 20.44], [0.34, 12.1, 20.9], [3.13, 8.98, 20.92], [0.93, 8.22, 21.44], [1.88, 10.7, 21.81], [5.24, 9.96, 22.22], [2.43, 6.82, 22.35], [4.67, 6.14, 22.85], [-3.57, 8.43, 15.16]], "top_of_the_easiest_route_A": [[5.26, 5.53, 0.01], [4.61, 3.31, 0.41], [3.81, 0.9, 0.97], [3.11, 4.83, 1.3], [0.39, 1.62, 1.34], [0.95, 5.47, 1.93], [3.74, 2.42, 23.15], [3.17, 4.68, 23.75], [0.33, 1.78, 23.78], [1.02, 3.96, 24.11], [1.82, 0.26, 24.67], [2.47, 2.48, 25.08], [5.26, 11.64, 0.01], [4.61, 9.42, 0.41], [3.81, 7.01, 0.97], [3.11, 10.94, 1.3], [0.39, 7.73, 1.34], [0.95, 11.58, 1.93], [3.74, 8.52, 23.15], [3.17, 10.78, 23.75], [0.33, 7.89, 23.78], [1.02, 10.06, 24.11], [1.82, 6.37, 24.67], [2.47, 8.59, 25.08], [1.89, 3.08, 2.24], [5.22, 3.76, 2.73], [2.46, 0.79, 2.86], [4.66, 1.53, 3.27], [3.72, 5.17, 3.63], [0.34, 5.92, 4.16], [3.13, 2.94, 4.19], [0.94, 3.66, 4.64], [1.86, 1.24, 5.08], [5.23, 1.96, 5.53], [2.45, 5.08, 5.56], [4.65, 5.8, 6.07], [3.71, 3.36, 6.45], [0.33, 4.08, 6.94], [3.12, 1.09, 7.0], [0.92, 1.82, 7.44], [1.86, 5.48, 7.85], [5.21, 0.11, 8.31], [2.44, 3.24, 8.36], [4.64, 3.99, 8.9], [3.69, 1.52, 9.26], [0.33, 2.25, 9.66], [3.13, 5.4, 9.8], [0.9, 6.1, 10.2], [1.83, 3.68, 10.59], [2.4, 1.44, 11.2], [5.25, 4.33, 11.24], [4.55, 2.16, 11.56], [3.78, 5.86, 12.14], [3.1, 3.65, 12.52], [0.33, 0.6, 12.56], [0.96, 2.83, 12.96], [1.8, 5.21, 13.6], [2.46, 1.3, 13.86], [5.19, 4.52, 13.89], [4.61, 0.66, 14.5], [3.68, 3.06, 14.78], [0.35, 2.37, 15.28], [3.12, 5.35, 15.45], [0.9, 4.59, 15.85], [1.85, 0.96, 16.19], [5.22, 0.21, 16.72], [2.44, 3.18, 16.75], [4.63, 2.46, 17.21], [3.72, 4.89, 17.66], [0.34, 4.16, 18.1], [3.12, 1.04, 18.13], [0.92, 0.32, 18.62], [1.86, 2.76, 19.02], [5.23, 2.04, 19.51], [2.44, 5.03, 19.56], [4.64, 4.3, 20.0], [3.73, 0.62, 20.44], [0.34, 6.0, 20.89], [3.13, 2.88, 20.92], [0.93, 2.12, 21.45], [1.88, 4.59, 21.81], [5.24, 3.85, 22.22], [2.44, 0.71, 22.35], [4.67, 0.03, 22.85], [1.89, 9.19, 2.24], [5.22, 9.87, 2.73], [2.46, 6.9, 2.86], [4.66, 7.64, 3.27], [3.71, 11.27, 3.63], [0.34, 12.03, 4.16], [3.13, 9.05, 4.19], [0.94, 9.77, 4.65], [1.86, 7.34, 5.08], [5.23, 8.07, 5.53], [2.44, 11.19, 5.58], [4.64, 11.91, 6.06], [3.7, 9.47, 6.45], [0.34, 10.19, 6.95], [3.13, 7.2, 7.0], [0.93, 7.93, 7.44], [1.84, 11.6, 7.88], [5.22, 6.22, 8.34], [2.44, 9.35, 8.37], [4.63, 10.1, 8.89], [3.7, 7.63, 9.26], [0.33, 8.36, 9.67], [3.13, 11.51, 9.8], [0.9, 12.19, 10.3], [1.83, 9.8, 10.61], [2.4, 7.56, 11.19], [5.22, 10.44, 11.19], [4.56, 8.27, 11.56], [3.73, 11.96, 12.12], [3.1, 9.74, 12.53], [0.31, 6.7, 12.58], [0.96, 8.95, 12.97], [1.78, 11.34, 13.53], [2.45, 7.42, 13.89], [5.19, 10.62, 13.91], [4.62, 6.77, 14.48], [3.69, 9.16, 14.79], [0.34, 8.48, 15.29], [3.11, 11.44, 15.43], [0.91, 10.71, 15.83], [1.84, 7.07, 16.2], [5.22, 6.32, 16.72], [2.44, 9.29, 16.75], [4.63, 8.57, 17.2], [3.71, 11.0, 17.65], [0.34, 10.27, 18.09], [3.12, 7.15, 18.14], [0.93, 6.43, 18.63], [1.86, 8.87, 19.02], [5.23, 8.15, 19.51], [2.44, 11.14, 19.56], [4.64, 10.4, 20.0], [3.73, 6.73, 20.44], [0.34, 12.11, 20.89], [3.13, 8.98, 20.92], [0.93, 8.23, 21.45], [1.88, 10.7, 21.81], [5.24, 9.96, 22.22], [2.44, 6.82, 22.35], [4.67, 6.14, 22.85], [1.31, 5.82, 11.88]]}, "run_times": ["search for forms and paths on the learned potential PET-MAD (145 atoms): 5,119 s on 16 vCPUs (Intel Xeon).", "r²SCAN relaxations of forms, paths and saddles in the DFT code, 24 runs (97 to 145 atoms): 208 to 6,079 s each on 8 vCPUs (AMD EPYC, Intel Xeon).", "search for forms and paths on the learned potential PET-MAD, 9 runs (97 to 145 atoms): 3 to 928 s each on 8 vCPUs (AMD EPYC, Intel Xeon).", "r²SCAN single point, with a search for lower electronic states, in the DFT code, 11 runs (144 to 145 atoms): 36 to 59 s each on one H100.", "PBEsol stresses of the perfect crystal, for its lattice, in the DFT code (8 atoms): 54 s on 16 vCPUs (AMD EPYC).", "PBEsol single point, with a search for lower electronic states, in the DFT code, 4 runs (144 to 145 atoms): 23 to 41 s each on one H100.", "RPBE stresses of the perfect crystal, for its lattice, in the DFT code (8 atoms): 49 s on 16 vCPUs (AMD EPYC).", "RPBE single point, with a search for lower electronic states, in the DFT code, 4 runs (144 to 145 atoms): 22 to 27 s each on one H100.", "r²SCAN single point, with a search for lower electronic states, in the DFT code, 3 runs (96 to 97 atoms): 517 to 554 s each on 8 vCPUs (AMD EPYC).", "PBEsol single point, with a search for lower electronic states, in the DFT code, 3 runs (96 to 97 atoms): 187 to 748 s each on 8 vCPUs (AMD EPYC, Intel Xeon).", "RPBE single point, with a search for lower electronic states, in the DFT code, 3 runs (96 to 97 atoms): 316 to 719 s each on 8 vCPUs (AMD EPYC, AMD EPYC 9755, Intel Xeon)."]}